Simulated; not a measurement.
{"formula": "Tl5AtBr8", "space_group": "I-4", "property": "orbital make-up of the electronic states", "method": {"name": "r²SCAN+rVV10, with Löwdin's projections of the states", "program": "our DFT code", "known_error": "In our tests on 61 crystals, our DFT code and VASP agreed within 0.05 eV on a centre and 1 point on a share nine times in ten, but another choice of orbitals often changes a share by 10 to 60% of itself, and typically moves a centre by 0.1 eV, or by 0.3 for an early metal's d and 0.7 for a metal's p."}, "notes": ["Our DFT code projects the states on free atoms' orbitals, made orthogonal by Löwdin's method, and our own script averages over energy, so counts and shares are approximate.", "A shell's centre is the mean energy of the middle 80% of its filled states, over all its element's atoms, and its marks are the means around their 10% and 90% points. Its count includes its share of the bonds, so a formally empty shell has one too.", "Energies are from the valence-band top, and states are counted down to −17 eV. A shell may have gaps between its marks, so its centre is a mean and needn't be a level. Weight in a distant band can pull a mark far out, and the centre too.", "The shares of the highest filled and the lowest empty state are means over any states that are degenerate with them. Those within 0.3 eV can differ, since a flatter band nearby can outweigh that state.", "The rest of the states lies in shells that aren't named, such as most elements' outer s, or in no orbital, as between the atoms.", "These states are calculated without spin–orbit coupling, which would split At 6p, Br 4p and Tl 6p, and could mix or swap the make-up of the band edges.", "The remaining notes are on the crystal's structure and ground state.", "Nearly all the compounds of At from which the hull is built are copies of like elements' compounds, so a missing competing phase is likelier than usual.", "Spin–orbit coupling, left out unless a result names it, is strong in At. In our r²SCAN tests it raised four astatides' formation energies by 0.2 eV per At atom, lowered KAtF₄'s by as much, and narrowed the astatides' gaps by up to 0.9 eV.", "The ground state's two gaps alone don't show whether spin–orbit coupling has inverted the bands.", "Without spin–orbit coupling, the gap in r²SCAN+rVV10 of a halide of Tl or Pb is typically about 10% too narrow.", "With spin–orbit coupling a gap in r²SCAN+rVV10 is usually too narrow, unless the bands are inverted, so it needn't be nearer the real one than the gap without."], "values": {"filled_shells": {"Tl 6s": {"electrons_per_atom": 1.9, "centre_eV": -3.6, "lower_mark_eV": -5.0, "upper_mark_eV": -0.5}, "Tl 6p": {"electrons_per_atom": 0.9, "centre_eV": null, "lower_mark_eV": null, "upper_mark_eV": -0.9}, "At 6p": {"electrons_per_atom": 4.0, "centre_eV": null, "lower_mark_eV": null, "upper_mark_eV": -1.1}, "Br 4p": {"electrons_per_atom": 5.3, "centre_eV": -1.93, "lower_mark_eV": -4.3, "upper_mark_eV": -0.7}}, "shares_within_0.3_eV_of_the_valence_band_top_percent": {"Br 4p": 65, "Tl 6s": 27, "Tl 6p": 4, "At 6p": 2, "the rest": 1}, "shares_within_0.3_eV_of_the_conduction_band_bottom_percent": {"At 6p": 44, "Br 4p": 43, "Tl 6p": 6, "Tl 6s": 1, "the rest": 5}, "shares_of_the_highest_filled_state_percent": {"Br 4p": 68, "Tl 6s": 28, "Tl 6p": 3, "the rest": 1}, "shares_of_the_lowest_empty_state_percent": {"At 6p": 43, "Br 4p": 41, "Tl 6p": 10, "the rest": 6}}, "structure": {"cell": {"a": 9.529, "c": 10.461}, "sites": [["Tl", "2a", 0, 0, 0], ["Tl", "8g", 0.112, 0.2676, 0.6033], ["At", "2c", 0, 0.5, 0.25], ["Br", "8g", 0.0559, 0.2159, 0.2615], ["Br", "8g", 0.0814, 0.3109, 0.9043]], "relaxed_in": "r²SCAN+rVV10", "starting_structure": "a guess, made by putting other elements into another crystal's structure, with its cell estimated from like compounds, by learned potentials and a fit to DFT's volumes"}, "ground_state": {"method": "r²SCAN+rVV10", "program": "our DFT code", "energy_above_hull_meV_per_atom": 25, "magnetic_order": "none"}, "notes_on_the_results": {"notes": ["Part of Tl 6p lies far down, among the s bands, which pull its lower mark down to −14.1 eV, and can pull its centre too, which comes out at −3.97 eV, so neither is given as a value.", "Part of At 6p lies far down, among the s bands, which pull its lower mark down to −7.6 eV, and can pull its centre too, which comes out at −4.12 eV, so neither is given as a value."]}, "run_times": {"this_property": ["Our DFT code, r²SCAN+rVV10 single point with density of states (14 atoms, 4×4×4 k-mesh, 9×9×9 k-mesh for the density of states): 90 s on 16 vCPUs (Intel Xeon)."]}}